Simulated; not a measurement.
{"reaction": "AlH(CH3)2 + HI → AlH(CH3)I + CH4", "what": "Protolysis in the gas: the I of HI takes the place of CH3 on Al, and that leaves with its H.", "about": "One reaction of two uncharged molecules in the gas. The first is a precursor for atomic layer or chemical vapour deposition, a fragment of one or the product of its earlier exchanges, and the other a co-reactant, etchant, by-product or radical that it may meet. Such reactions run where doses overlap, and are only analogues of those on a surface. The reaction was listed by rule, so the same pair may react faster in another way, and its molecules may never have been made. Each is taken as a monomer, though some, such as BH3 and many of Al's, dimerise. Formulas show which atoms are joined, and no multiple bonds.", "method": {"program": "PySCF 2.15.1, in Gaussian basis sets with density fitting. Elements beyond Kr have scalar-relativistic core potentials, and lighter ones no relativity.", "search": "The learned potential OrbMol-v2 searched each molecule's shapes, conformers and spins. It sought the path from random guesses with the bonds half made, and by drawing the free molecules together, and followed each saddle down on both sides. Isomers of one complex are taken to interconvert freely.", "structures": "The lowest few forms of each molecule and the lowest path's saddles were relaxed in ωB97X-D3(BJ), in def2-TZVP with def2-SVP on C and H. So were that path's intermediates, and the reactants' complex and the deepest one where the potential binds them by over 34 kJ/mol, in one whole spin. That functional also gave the harmonic vibrations (by finite differences), the dipoles, the Mayer bond orders and the Hirshfeld charges, whose free atoms are spherical, spin-restricted Hartree–Fock ones.", "energies": "Single points on those structures in def2-TZVPD, with no counterpoise correction. ωB97M-V is the main method, and each molecule has the spin that is lowest in it. Open shells are unrestricted, and so is a singlet saddle, pair's complex or molecule with a partly filled d shell, where ωB97X-D3(BJ) finds that lower. Those states were tested for stability only in that functional, from which the others start. The d⁰ molecules of Cr, Ru and Os were tested too, unless a doubt says otherwise, but are taken as open shells only where all four functionals prefer that by 8 kJ/mol or more, since exact exchange favours it. Other singlet molecules are restricted and untested. r²SCAN has no exact exchange, and usually puts barriers too low. Spin–orbit coupling is left out, but for the levels of free O, OH and halogen atoms, which are from separate first-order PBE0 runs in our DFT code.", "CCSD(T)": "On restricted Hartree–Fock orbitals with a frozen core, in def2-TZVPP, plus MP2's change on going to def2-QZVPP. It isn't extrapolated to a complete basis. Transition metals' outer s and p shells, and the d shells of Ga to Br and In to I, are correlated in these valence bases with no counterpoise correction, which overbinds their saddles and complexes (by up to 26 kJ/mol, or 39%, in a few tests in MP2).", "thermal_terms": "Ideal gases at 1 bar, of rigid rotors with unscaled harmonic vibrations, each in one conformer. The entropy of modes under about 100 cm⁻¹ is damped by Grimme's formula. All the methods share these terms.", "rates": "Transition-state theory from the free reactants over each saddle, with Eckart's tunnelling. That is in series with their meeting, as hard spheres 5 Å across, and with the products' parting, by detailed balance with such a meeting (or for a single product, with its falling apart at kT/h). They're forward rates, in the limit of high pressure, with any complex in a steady state. An error of 10 kJ/mol changes one eightfold at 300 °C. The shared entropies' error can be tenfold too, and isn't in the spread."}, "known_errors": ["Against measurements on small molecules, ωB97M-V missed three of our five marks. Its reaction enthalpies are off by 7 kJ/mol on average (8%) in 27 cases with no transition metal, which passed, and by 20 (24%) in 14 with one, which missed. Its 16 rates of abstraction are off threefold on average, which passed. Its 12 other rates are off twentyfold, and their changes between like cases by 106%, which missed. The worst are its only two of transition metals: Ti(NMe2)4 with NH3 is ten million times too slow, for no known reason, and Fe(CO)4 with H2, which changes spin, 20,000 times too fast. Its 20 activation energies are off by 7 kJ/mol (42%), which missed. In that order CCSD(T), which lacks that Ti case, is off by 6%, 16%, elevenfold, eightfold and 21%. Four more cases have no calculated rate. Nearly all the rates are of silanes and germanes, and none is of Mo, W, Ru, Rh or Ir, nor of an exchange between centres, a silylation, an addition to an oxo or a transfer of O.", "In 47 random cases with a rate, most of them small, a separate search from other random starts gave one over ten times higher in 1 (2%), by 300,000 times, and over ten times lower in 2.", "DFT refines only the potential's lowest saddle for a stage, unless that fails. "], "molecules": {"AlH(CH3)2": {"spin": "singlet", "reacting_bonds": ["Al–C 1.95 Å, order 1.06"], "charges_e": ["Al +0.55"], "dipole_D": 0.75, "symmetry_number": 2}, "HI": {"spin": "singlet", "reacting_bonds": ["H–I 1.61 Å, order 0.99"], "dipole_D": 0.51, "symmetry_number": 1}, "AlH(CH3)I": {"spin": "singlet", "reacting_bonds": ["Al–I 2.46 Å, order 1.16"], "charges_e": ["Al +0.49"], "dipole_D": 1.85, "symmetry_number": 1}, "CH4": {"spin": "singlet", "reacting_bonds": ["H–C 1.10 Å, order 1.00"], "dipole_D": 0.0, "symmetry_number": 12}}, "reaction_enthalpy_at_298_K_kJ_mol": {"ωB97M-V": -154.2, "PW6B95-D3(BJ)": -160.3, "PBE0-D3(BJ)": -159.1, "r²SCAN-D4": -159.6, "CCSD(T)": -158.5, "range": "6.1 kJ/mol, 4% of their mean size", "signs": "agree"}, "of_which_zero_point_kJ_mol": 14.0, "reaction_entropy_at_298_K_J_mol_K": -8.7, "ωB97M-V_reaction_free_energy_at_1_bar_kJ_mol": {"100 °C": -151.1, "200 °C": -150.4, "300 °C": -149.5, "400 °C": -148.4}, "paths": [{"whole_spin": "singlet", "tries": 192, "path": "The lowest found. A lower one may exist.", "stages": [{"saddle_between": "the reactants' complex and the products' complex, by descents in DFT", "imaginary_mode_cm-1": "551i", "enthalpy_over_the_free_reactants_at_298_K_kJ_mol": {"ωB97M-V": 8.9, "PW6B95-D3(BJ)": -1.5, "PBE0-D3(BJ)": -11.5, "r²SCAN-D4": -15.3, "CCSD(T)": 6.9, "range": "24.2 kJ/mol, 274% of their mean size", "signs": "differ"}, "of_which_zero_point_kJ_mol": 4.2, "entropy_at_298_K_J_mol_K": -144.5, "parting": ["Al–C 2.03 Å, order 0.85", "H–I 1.73 Å, order 0.68"], "forming": ["Al–I 2.85 Å, order 0.39", "H–C 1.74 Å, order 0.16"], "charge_on_the_first_reactants_atoms_e": -0.08, "structure_Å": "Al 0.00 0.00 0.00; C 1.93 0.10 0.19; H 2.34 -0.76 0.74; H 2.24 1.01 0.72; H 2.43 0.11 -0.80; C -0.90 1.74 -0.53; H -0.47 2.69 -0.16; H -0.59 1.66 -1.59; H -2.00 1.81 -0.53; H -0.82 -1.28 -0.43; I -0.92 0.42 2.66; H -1.02 1.23 1.13"}]}], "rates": {"°C": [100, 200, 300, 400], "log10_rate_constant_cm3_per_molecule_and_s": {"ωB97M-V": [-15.1, -14.6, -14.3, -14.0], "PW6B95-D3(BJ)": [-13.7, -13.5, -13.3, -13.2], "PBE0-D3(BJ)": [-12.3, -12.4, -12.4, -12.4], "r²SCAN-D4": [-11.8, -12.0, -12.1, -12.1], "CCSD(T)": [-14.8, -14.4, -14.1, -13.8], "range": [3.3, 2.6, 2.2, 1.9]}, "ωB97M-V_log10_chance_per_collision": [-5.6, -5.2, -4.9, -4.7], "ωB97M-V_limited_at_300_°C_by": "a saddle", "ωB97M-V_tunnelling_factor_at_the_highest_saddle": [1.2, 1.1, 1.1, 1.1]}, "run_times": ["search over shapes, conformers and spins, with the learned potential OrbMol-v2, 4 runs (2 to 10 atoms): 7 to 17 s each on 4 vCPUs (AMD EPYC, Intel Xeon).", "ωB97X-D3(BJ) relaxations and vibrations, and single points in four functionals, in PySCF, 4 runs (2 to 10 atoms): 11 to 106 s each on 4 vCPUs (AMD EPYC).", "search for a reaction's path, with the learned potential OrbMol-v2, 2 runs (12 atoms): 201 to 289 s each on 16 vCPUs (AMD EPYC, Intel Xeon).", "ωB97X-D3(BJ) saddle search and vibrations, and single points in four functionals, in PySCF (12 atoms): 650 s on 8 vCPUs (AMD EPYC).", "CCSD(T) in a triple-zeta basis, and MP2 in that and a quadruple-zeta one, in PySCF, 2 runs (7 to 12 atoms): 110 to 729 s each on 8 vCPUs (AMD EPYC, Intel Xeon).", "CCSD(T) in a triple-zeta basis, and MP2 in that and a quadruple-zeta one, in PySCF, 3 runs (2 to 10 atoms): 5 to 158 s each on 4 vCPUs (AMD EPYC)."]}